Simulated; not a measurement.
{"material": "Pnma Ni₂Ge(001) on I4/mmm Ba₂ZrS₄(001)", "family": "metals on semiconductors and insulators", "design": {"substrate": "Ba2ZrS4", "film": "Ni2Ge", "fit": 1}, "method": "One abrupt interface between two stoichiometric slabs in vacuum, at 0 K, with the film strained to the substrate. Indices are on the axes of each space group's standard setting. Each crystal was relaxed beforehand in r²SCAN+rVV10 in VASP. The learned potential PET-MAD ranked its faces and endings, and with D3 chose the arrangement, and but for magnetic metals and some other magnets set the film's thinning and inner displacements and each slab's far face, which DFT holds as they are. r²SCAN+rVV10 in our DFT code (PAW, 480 eV, dipole correction) relaxed up to 6 Å on each side of the interface, and the same atoms of each slab alone, for up to three pairs of endings. The values are those of the pair with the highest work of separation less the cost of its two cuts, which is the potential's less what the bare slabs gain in DFT. Band edges are those of the unstrained bulk crystals in HSE06, plus any spin–orbit shift from r²SCAN in VASP, lined up by the atoms' potentials in each slab's middle, and followed to the interface along any field there.", "check_against_measurements": {"summary": "The barriers were compared with published measurements on 249 pairs, whatever face was measured and with a pair's two barriers related by its measured gap, and were 0.45 eV off for electrons and 0.53 for holes (root mean square), with the largest misses on wide gaps. Their differences between two substrates under one metal beat predicting none, though for electrons only narrowly without the gaps of over 5 eV, but those between two metals on one substrate didn't: they were 0.44 eV off against 0.38, though 70% of those measured at 0.2 eV or more had the right sign. The works were compared with those of 62 pairs, mostly from liquid drops on ceramics or glass and then raised by 28% (the median by which the solid metals' calculated surface energies exceed their liquids' measured surface tensions), and were 0.76 J/m² too high on average, most of all on nitrides, SiC and diamond, and their differences were worse than predicting none (1.04 against 0.54 J/m²). The dipole is unchecked. Where two metals' barriers were calculated to differ by 0.65 eV or more, the measured difference was typically a third of that, so a ranking of metals is the calculation's, and may not hold in real contacts. The 25 electron barriers that were calculated at 0.6 eV or less, with 1.5 eV or more for holes, were 0.5 eV too low on average. About a fifth of the library was added after this comparison: most of its magnets, ordered alloys and semimetals, every crystal of over 24 atoms, and those with Pr, Nd or a noble gas. Eleven electron barriers with those metals, seven of them Cr's, were then 0.77 eV off, or 0.43 without Cr on BN, which was 2.2 eV too low. Three more were stopped unfinished.", "properties": {"electron barrier": {"bar": "missed, with an error in a change of substrate of 0.63 eV, against a bar of 0.40 and 1.31 for predicting no change", "least_change_taken_as_resolved": "0.65 eV"}, "hole barrier": {"bar": "missed, with an error in a change of substrate of 0.80 eV, against a bar of 0.40 and 1.71 for predicting no change", "least_change_taken_as_resolved": "0.8 eV"}}, "failed": {"a barrier's change between two metals on one substrate": "an error of 0.44 eV, against a bar of 0.40 and 0.38 for predicting no change", "work of separation": "an error in a change of 1.04 J/m², against a bar of 0.45 and 0.54 for predicting no change"}}, "known_limit": "Against measurements of liquid metals on crystals with a gap, this method's works of separation did worse than predicting no change. They are those of ideal, clean faces, and can be many times the measured ones, above all on diamond, SiC and nitrides. Our DFT code often warns that a k-mesh, which is shifted off Γ, lacks the crystal's symmetry. For 107 bulk crystals with that warning, the HSE06 gaps were within 0.1 eV of VASP's. Its effect on the slabs is untested.", "warnings": ["Nothing tests how far the two crystals would react in time, or whether this interface could be grown. Other faces, endings or oxygen contents can give very different values."], "caution": "Some of these results are doubtful; see the notes after them.", "substrate": {"formula": "Ba2ZrS4", "space_group": "I4/mmm", "lattice_lengths_A": [4.958, 4.958, 15.764], "face": "(001)", "cells_in_the_ending": 1, "outer_planes_before_relaxing": "S, Ba at 0.3 Å, ZrS₂ at 2.6 Å", "on_the_relaxed_bare_face": "each element's outermost atom lies at a depth of 0.0 Å for S, 0.4 Å for Ba and 2.5 Å for Zr", "hse06_gap_eV": 1.36, "r2scan_rvv10_gap_without_spin_orbit_coupling_eV": 0.9, "spin_orbit_coupling_included": true, "bare_ionisation_energy_eV": 4.93, "bare_electron_affinity_eV": 3.57}, "film": {"formula": "Ni2Ge", "space_group": "Pnma", "lattice_lengths_A": [5.055, 3.787, 7.165], "face": "(001)", "cells_in_the_ending": 1, "outer_planes_before_relaxing": "Ni, Ni at 0.6 Å, Ge at 1.3 Å, Ni at 1.7 Å", "on_the_relaxed_bare_face": "each element's outermost atom lies at a depth of 0.0 Å for Ni and 0.6 Å for Ge", "note": "The lattice lengths are the unstrained crystal's, and the bare levels the strained film's.", "bare_work_function_eV": 4.77}, "fit": "4 cells of Ni₂Ge(001) on 3 of Ba₂ZrS₄(001), with [100] along [010], in 73.8 Å² and 159 atoms; the film is strained by −1.8% and −1.9% in the plane and +2.0% along its normal", "values": {"electron_barrier_eV": -0.55, "hole_barrier_eV": 1.92, "work_of_separation_J_per_m2": 1.48, "shortest_distance_across_A": 2.13, "interface_dipole_eV": 1.76}, "standard_errors": {"electron_barrier_eV": 0.55, "hole_barrier_eV": 0.55, "interface_dipole_eV": 0.55}, "definitions": {"electron_barrier_eV": "The substrate's conduction edge less the Fermi level.", "hole_barrier_eV": "The Fermi level less the substrate's valence edge.", "work_of_separation_J_per_m2": "The energy to part the interface into two relaxed slabs, with the film still strained.", "shortest_distance_across_A": "The shortest distance between an atom of the substrate and one of the film.", "interface_dipole_eV": "How far joining raises the film's levels against the substrate's, from where a common vacuum level puts them.", "standard_errors": "Rough allowances for tied endings, a field in a slab, charge in r²SCAN's bands or a semimetal's gap on the k-mesh. They aren't statistical, and leave out the method's own error."}, "search": ["the learned potential PET-MAD, with D3's dispersion, relaxed 30 placings of 3 pairs of endings, and has a work of separation of 1.66 J/m² for this one", "Ba₂ZrS₄ ends, before relaxing and in one cell of its face, in S, Ba at 0.3 Å, ZrS₂ at 2.6 Å", "Ni₂Ge ends, before relaxing and in one cell of its face, in Ni, Ni at 0.6 Å, Ge at 1.3 Å, Ni at 1.7 Å"], "other_endings": ["in the same DFT with Ni₂Ge ending in Ni, Ge at 0.4 Å, Ni at 1.1 Å, Ni at 1.7 Å, which ranks 0.19 J/m² behind: electron barrier −0.38 eV, hole barrier 1.74 eV, dipole +1.45 eV and work of separation 1.15 J/m², with a bare work function of 4.64 eV for Ni₂Ge and Ni–S nearest across (its joined cell's furthest atom, of S, moved 0.41 Å; less sure, for charge in r²SCAN's own bands and a negative barrier)", "in the same DFT with Ni₂Ge ending in Ge, Ni at 0.4 Å, Ni at 1.2 Å, Ge at 1.6 Å, which ranks 0.63 J/m² behind: electron barrier −0.79 eV, hole barrier 2.15 eV, dipole +2.16 eV and work of separation 0.84 J/m², with a bare work function of 4.95 eV for Ni₂Ge and Ge–S nearest across (its joined cell's furthest atom, of S, moved 0.60 Å; less sure, for charge in r²SCAN's own bands and a negative barrier)"], "bonding": "shortest distance across 2.13 Å (Ni–S, the film's atom first); contacts within 1.17 times their covalent radii and 0.7 Å of both atoms' shortest: Ni–S 8.1 per nm² at 2.13–2.33 Å, Ni–Ba 2.7 per nm² at 3.07 Å, Ge–Ba 4.1 per nm² at 3.30–3.43 Å", "structure": {"cell_A": [[4.958, 0.0, 0.0], [0.0, 14.875, 0.0], [0.0, 0.0, 50.4]], "symbols": "S Ba Zr S S Ba S S Ba Zr S S Ba S S Ba Zr S S Ba S S Ba Zr S S Ba S S Ba Zr S S Ba S S Ba Zr S S Ba S S Ba Zr S S Ba S S Ba Zr S S Ba S S Ba Zr S S Ba S Ge Ni Ni Ge Ni Ni Ge Ni Ni Ge Ni Ni Ge Ni Ni Ge Ni Ni Ge Ni Ni Ge Ni Ni Ge Ni Ni Ge Ni Ni Ge Ni Ni Ge Ni Ni Ge Ni Ni Ge Ni Ni Ge Ni Ni Ge Ni Ni Ge Ni Ni Ge Ni Ni Ge Ni Ni Ge Ni Ni Ge Ni Ni Ge Ni Ni Ge Ni Ni Ge Ni Ni Ge Ni Ni Ge Ni Ni Ge Ni Ni Ge Ni Ni Ge Ni Ni Ge Ni Ni Ge Ni Ni Ge Ni Ni", "substrate_atoms": 63, "positions_from_the_learned_potential_A": [[4.95, 4.95, 7.04], [2.49, 2.48, 7.47], [0.0, 4.96, 9.57], [2.48, 4.96, 9.61], [0.01, 2.48, 9.61], [2.48, 2.48, 11.84], [0.0, 0.0, 12.19], [2.48, 2.48, 14.91], [0.0, 0.0, 15.25], [2.48, 2.48, 17.49], [4.96, 2.48, 17.49], [2.48, 4.96, 17.49], [4.96, 4.96, 19.73], [2.48, 2.48, 20.07], [4.96, 4.96, 22.79], [2.48, 2.48, 23.14], [0.04, 14.86, 25.3], [2.52, 0.02, 25.36], [4.88, 2.48, 25.44], [2.31, 2.41, 27.47], [0.3, 14.64, 27.97], [4.95, 9.91, 7.04], [2.49, 7.44, 7.47], [0.0, 9.91, 9.57], [2.48, 9.91, 9.61], [0.01, 7.44, 9.61], [2.48, 7.44, 11.84], [0.0, 4.96, 12.19], [2.48, 7.44, 14.91], [0.0, 4.96, 15.25], [2.48, 7.44, 17.49], [4.96, 7.44, 17.49], [2.48, 9.92, 17.49], [4.96, 9.92, 19.73], [2.48, 7.44, 20.07], [4.96, 9.92, 22.79], [2.48, 7.44, 23.14], [4.89, 4.96, 25.31], [2.4, 4.96, 25.43], [4.88, 7.43, 25.44], [2.31, 7.51, 27.47], [4.76, 4.95, 28.18], [4.95, 14.87, 7.04], [2.49, 12.39, 7.47], [0.0, 14.87, 9.57], [2.48, 14.87, 9.61], [0.01, 12.39, 9.61], [2.48, 12.4, 11.84], [0.0, 9.92, 12.19], [2.48, 12.4, 14.91], [0.0, 9.92, 15.25], [2.48, 12.4, 17.49], [4.96, 12.4, 17.49], [2.48, 14.88, 17.49], [4.96, 14.88, 19.73], [2.48, 12.4, 20.07], [4.96, 14.88, 22.79], [2.48, 12.4, 23.14], [0.03, 9.93, 25.3], [2.52, 9.89, 25.36], [0.02, 12.39, 25.25], [2.54, 12.39, 27.34], [0.3, 10.14, 27.97], [0.15, 12.38, 43.36], [2.62, 12.38, 42.93], [1.0, 10.52, 42.15], [3.38, 10.52, 41.82], [4.55, 12.38, 40.94], [2.07, 12.38, 40.47], [0.8, 10.52, 39.76], [3.43, 10.51, 39.38], [0.15, 12.38, 38.46], [2.8, 12.37, 38.08], [1.52, 10.52, 37.38], [4.0, 10.52, 36.8], [0.32, 12.37, 36.11], [2.63, 12.38, 35.7], [0.94, 10.53, 34.79], [3.28, 10.54, 34.42], [4.54, 12.38, 33.64], [2.05, 12.38, 33.16], [0.81, 10.51, 32.34], [3.41, 10.53, 32.03], [0.21, 12.39, 31.08], [2.78, 12.38, 30.61], [1.53, 10.45, 29.97], [4.07, 10.51, 29.72], [0.15, 1.22, 43.36], [2.62, 1.22, 42.93], [1.0, 14.24, 42.15], [3.38, 14.24, 41.82], [4.55, 1.22, 40.94], [2.07, 1.22, 40.47], [0.8, 14.24, 39.76], [3.43, 14.23, 39.38], [0.15, 1.22, 38.46], [2.8, 1.22, 38.08], [1.52, 14.24, 37.38], [4.0, 14.24, 36.8], [0.32, 1.22, 36.11], [2.63, 1.23, 35.7], [0.94, 14.22, 34.79], [3.28, 14.23, 34.42], [4.57, 1.21, 33.7], [2.09, 1.19, 33.19], [0.81, 14.25, 32.34], [3.41, 14.24, 32.03], [0.21, 1.3, 31.12], [2.91, 1.25, 30.58], [1.53, 14.32, 29.97], [4.07, 14.26, 29.72], [0.15, 4.94, 43.36], [2.62, 4.94, 42.93], [1.0, 3.08, 42.15], [3.38, 3.08, 41.82], [4.55, 4.94, 40.94], [2.07, 4.94, 40.47], [0.8, 3.08, 39.76], [3.43, 3.08, 39.38], [0.15, 4.94, 38.46], [2.8, 4.94, 38.08], [1.52, 3.09, 37.38], [4.0, 3.09, 36.8], [0.32, 4.94, 36.11], [2.63, 4.95, 35.7], [0.97, 3.07, 34.87], [3.29, 3.07, 34.44], [4.57, 4.94, 33.77], [2.12, 4.94, 33.22], [0.83, 3.05, 32.54], [3.5, 3.03, 32.09], [0.29, 4.95, 31.34], [2.89, 4.95, 30.81], [1.63, 3.12, 30.32], [4.27, 3.37, 29.72], [0.15, 8.66, 43.36], [2.62, 8.66, 42.93], [1.0, 6.8, 42.15], [3.38, 6.8, 41.82], [4.55, 8.66, 40.94], [2.07, 8.66, 40.47], [0.8, 6.8, 39.76], [3.43, 6.8, 39.38], [0.15, 8.66, 38.46], [2.8, 8.65, 38.08], [1.52, 6.8, 37.38], [4.0, 6.8, 36.8], [0.32, 8.65, 36.11], [2.63, 8.67, 35.7], [0.98, 6.81, 34.87], [3.29, 6.82, 34.44], [4.57, 8.68, 33.7], [2.09, 8.7, 33.19], [0.83, 6.84, 32.54], [3.49, 6.86, 32.09], [0.21, 8.6, 31.12], [2.91, 8.64, 30.58], [1.62, 6.77, 30.32], [4.27, 6.53, 29.73]], "relaxed_positions_A": [[4.95, 4.95, 7.04], [2.49, 2.48, 7.47], [0.0, 4.96, 9.57], [2.48, 4.96, 9.61], [0.01, 2.48, 9.61], [2.48, 2.48, 11.84], [0.0, 0.0, 12.19], [2.48, 2.48, 14.91], [0.0, 0.0, 15.25], [2.48, 2.48, 17.49], [4.96, 2.48, 17.49], [2.48, 4.96, 17.49], [4.96, 4.96, 19.73], [2.48, 2.48, 20.07], [4.96, 4.96, 22.79], [2.48, 2.48, 23.14], [0.03, 14.86, 25.31], [2.52, 0.03, 25.37], [4.86, 2.48, 25.44], [2.27, 2.46, 27.45], [0.34, 14.63, 28.01], [4.95, 9.91, 7.04], [2.49, 7.44, 7.47], [0.0, 9.91, 9.57], [2.48, 9.91, 9.61], [0.01, 7.44, 9.61], [2.48, 7.44, 11.84], [0.0, 4.96, 12.19], [2.48, 7.44, 14.91], [0.0, 4.96, 15.25], [2.48, 7.44, 17.49], [4.96, 7.44, 17.49], [2.48, 9.92, 17.49], [4.96, 9.92, 19.73], [2.48, 7.44, 20.07], [4.96, 9.92, 22.79], [2.48, 7.44, 23.14], [4.85, 4.96, 25.32], [2.37, 4.96, 25.36], [4.86, 7.43, 25.44], [2.27, 7.46, 27.45], [4.69, 4.95, 28.12], [4.95, 14.87, 7.04], [2.49, 12.39, 7.47], [0.0, 14.87, 9.57], [2.48, 14.87, 9.61], [0.01, 12.39, 9.61], [2.48, 12.4, 11.84], [0.0, 9.92, 12.19], [2.48, 12.4, 14.91], [0.0, 9.92, 15.25], [2.48, 12.4, 17.49], [4.96, 12.4, 17.49], [2.48, 14.88, 17.49], [4.96, 14.88, 19.73], [2.48, 12.4, 20.07], [4.96, 14.88, 22.79], [2.48, 12.4, 23.14], [0.03, 9.93, 25.31], [2.52, 9.88, 25.37], [0.01, 12.39, 25.24], [2.55, 12.39, 27.34], [0.34, 10.16, 28.01], [0.19, 12.38, 43.41], [2.65, 12.38, 42.97], [1.04, 10.52, 42.19], [3.41, 10.52, 41.86], [4.59, 12.38, 40.98], [2.11, 12.38, 40.51], [0.84, 10.52, 39.8], [3.47, 10.52, 39.42], [0.18, 12.38, 38.5], [2.83, 12.38, 38.12], [1.56, 10.53, 37.43], [4.04, 10.53, 36.84], [0.36, 12.38, 36.15], [2.67, 12.39, 35.75], [0.96, 10.54, 34.83], [3.28, 10.54, 34.44], [4.56, 12.38, 33.68], [2.07, 12.38, 33.17], [0.8, 10.52, 32.38], [3.4, 10.53, 32.03], [0.22, 12.39, 31.08], [2.79, 12.39, 30.62], [1.53, 10.44, 29.99], [4.06, 10.48, 29.72], [0.19, 1.22, 43.41], [2.65, 1.22, 42.97], [1.04, 14.24, 42.19], [3.41, 14.24, 41.86], [4.59, 1.23, 40.98], [2.11, 1.22, 40.51], [0.84, 14.24, 39.8], [3.47, 14.24, 39.42], [0.18, 1.23, 38.5], [2.83, 1.22, 38.12], [1.56, 14.25, 37.43], [4.04, 14.25, 36.84], [0.36, 1.22, 36.15], [2.67, 1.23, 35.75], [0.96, 14.22, 34.83], [3.28, 14.23, 34.44], [4.59, 1.21, 33.75], [2.11, 1.19, 33.21], [0.8, 14.25, 32.38], [3.4, 14.24, 32.03], [0.2, 1.28, 31.14], [2.9, 1.29, 30.61], [1.53, 14.34, 29.99], [4.07, 14.29, 29.72], [0.19, 4.94, 43.41], [2.65, 4.94, 42.97], [1.04, 3.08, 42.19], [3.41, 3.08, 41.86], [4.59, 4.94, 40.98], [2.11, 4.94, 40.51], [0.84, 3.09, 39.8], [3.47, 3.08, 39.42], [0.18, 4.95, 38.5], [2.83, 4.94, 38.12], [1.56, 3.09, 37.43], [4.04, 3.09, 36.84], [0.36, 4.94, 36.15], [2.67, 4.95, 35.75], [0.99, 3.07, 34.91], [3.3, 3.08, 34.47], [4.6, 4.95, 33.82], [2.13, 4.95, 33.22], [0.84, 3.05, 32.57], [3.51, 3.05, 32.11], [0.27, 4.95, 31.36], [2.88, 4.95, 30.79], [1.6, 3.12, 30.37], [4.28, 3.38, 29.72], [0.19, 8.66, 43.41], [2.65, 8.66, 42.97], [1.04, 6.8, 42.19], [3.41, 6.8, 41.86], [4.59, 8.66, 40.98], [2.11, 8.66, 40.51], [0.84, 6.8, 39.8], [3.47, 6.8, 39.42], [0.18, 8.66, 38.5], [2.83, 8.66, 38.12], [1.56, 6.81, 37.43], [4.04, 6.81, 36.84], [0.36, 8.66, 36.15], [2.67, 8.67, 35.75], [0.99, 6.81, 34.91], [3.3, 6.82, 34.47], [4.59, 8.69, 33.75], [2.11, 8.7, 33.21], [0.84, 6.85, 32.57], [3.51, 6.84, 32.11], [0.2, 8.61, 31.14], [2.9, 8.61, 30.61], [1.6, 6.77, 30.37], [4.27, 6.52, 29.72]], "largest_force_eV_per_A": 0.016}, "notes_on_the_results": {"warnings": ["The Fermi level has reached r²SCAN's own conduction band, whose carriers hold it back, so the barriers are less sure. The edges are read just behind the relaxed atoms.", "A negative barrier's size isn't reliable, since the edges were corrected after the charge had settled, and the k-mesh misses the band's extremum. It means that there is little or no barrier, and that the other is about the gap."]}, "run_times": ["structure search with the learned potential PET-MAD and D3 (159 atoms): 424 s on 16 vCPUs (AMD EPYC).", "r²SCAN+rVV10 potentials and edges of a bulk crystal in our DFT code (7 atoms): 7 s on 16 vCPUs (AMD EPYC).", "HSE06 band edges of a bulk crystal in our DFT code (7 atoms): 10 s on 16 vCPUs (AMD EPYC).", "r²SCAN+rVV10 relaxation of a slab in our DFT code, 7 runs (63 to 159 atoms): 23 to 1,998 s each on 16 vCPUs (AMD EPYC).", "r²SCAN+rVV10 single point of a slab in our DFT code, 3 runs (159 atoms): 323 to 455 s each on 60 vCPUs (AMD EPYC).", "r²SCAN+rVV10 single point of a slab in our DFT code, 4 runs (63 to 96 atoms): 56 to 242 s each on 16 vCPUs (AMD EPYC)."]}